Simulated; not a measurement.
{"reaction": "AlCl3 + CH3OH → Al(CH3O)Cl2 + HCl", "what": "Protolysis in the gas: the CH3O of CH3OH takes the place of Cl on Al, and that leaves with its H.", "about": "One reaction of two uncharged molecules in the gas. The first is a precursor for atomic layer or chemical vapour deposition, a fragment of one or the product of its earlier exchanges, and the other a co-reactant, etchant, by-product or radical that it may meet. Such reactions run where doses overlap, and are only analogues of those on a surface. The reaction was listed by rule, so the same pair may react faster in another way, and its molecules may never have been made. Each is taken as a monomer, though some, such as BH3 and many of Al's, dimerise. Formulas show which atoms are joined, and no multiple bonds.", "method": {"program": "PySCF 2.15.1, in Gaussian basis sets with density fitting. Elements beyond Kr have scalar-relativistic core potentials, and lighter ones no relativity.", "search": "The learned potential OrbMol-v2 searched each molecule's shapes, conformers and spins. It sought the path from random guesses with the bonds half made, and by drawing the free molecules together, and followed each saddle down on both sides. Isomers of one complex are taken to interconvert freely.", "structures": "The lowest few forms of each molecule and the lowest path's saddles were relaxed in ωB97X-D3(BJ), in def2-TZVP with def2-SVP on C and H. So were that path's intermediates, and the reactants' complex and the deepest one where the potential binds them by over 34 kJ/mol, in one whole spin. That functional also gave the harmonic vibrations (by finite differences), the dipoles, the Mayer bond orders and the Hirshfeld charges, whose free atoms are spherical, spin-restricted Hartree–Fock ones.", "energies": "Single points on those structures in def2-TZVPD, with no counterpoise correction. ωB97M-V is the main method, and each molecule has the spin that is lowest in it. Open shells are unrestricted, and so is a singlet saddle, pair's complex or molecule with a partly filled d shell, where ωB97X-D3(BJ) finds that lower. Those states were tested for stability only in that functional, from which the others start. The d⁰ molecules of Cr, Ru and Os were tested too, unless a doubt says otherwise, but are taken as open shells only where all four functionals prefer that by 8 kJ/mol or more, since exact exchange favours it. Other singlet molecules are restricted and untested. r²SCAN has no exact exchange, and usually puts barriers too low. Spin–orbit coupling is left out, but for the levels of free O, OH and halogen atoms, which are from separate first-order PBE0 runs in our DFT code.", "CCSD(T)": "On restricted Hartree–Fock orbitals with a frozen core, in def2-TZVPP, plus MP2's change on going to def2-QZVPP. It isn't extrapolated to a complete basis. Transition metals' outer s and p shells, and the d shells of Ga to Br and In to I, are correlated in these valence bases with no counterpoise correction, which overbinds their saddles and complexes (by up to 26 kJ/mol, or 39%, in a few tests in MP2).", "thermal_terms": "Ideal gases at 1 bar, of rigid rotors with unscaled harmonic vibrations, each in one conformer. The entropy of modes under about 100 cm⁻¹ is damped by Grimme's formula. All the methods share these terms.", "rates": "Transition-state theory from the free reactants over each saddle, with Eckart's tunnelling. That is in series with their meeting, as hard spheres 5 Å across, and with the products' parting, by detailed balance with such a meeting (or for a single product, with its falling apart at kT/h). They're forward rates, in the limit of high pressure, with any complex in a steady state. An error of 10 kJ/mol changes one eightfold at 300 °C. The shared entropies' error can be tenfold too, and isn't in the spread."}, "known_errors": ["Against measurements on small molecules, ωB97M-V missed three of our five marks. Its reaction enthalpies are off by 7 kJ/mol on average (8%) in 27 cases with no transition metal, which passed, and by 20 (24%) in 14 with one, which missed. Its 16 rates of abstraction are off threefold on average, which passed. Its 12 other rates are off twentyfold, and their changes between like cases by 106%, which missed. The worst are its only two of transition metals: Ti(NMe2)4 with NH3 is ten million times too slow, for no known reason, and Fe(CO)4 with H2, which changes spin, 20,000 times too fast. Its 20 activation energies are off by 7 kJ/mol (42%), which missed. In that order CCSD(T), which lacks that Ti case, is off by 6%, 16%, elevenfold, eightfold and 21%. Four more cases have no calculated rate. Nearly all the rates are of silanes and germanes, and none is of Mo, W, Ru, Rh or Ir, nor of an exchange between centres, a silylation, an addition to an oxo or a transfer of O.", "In 47 random cases with a rate, most of them small, a separate search from other random starts gave one over ten times higher in 1 (2%), by 300,000 times, and over ten times lower in 2.", "DFT refines only the potential's lowest saddle for a stage, unless that fails. "], "molecules": {"AlCl3": {"spin": "singlet", "reacting_bonds": ["Al–Cl 2.07 Å, order 1.27"], "charges_e": ["Al +0.54"], "dipole_D": 0.0, "symmetry_number": 6}, "CH3OH": {"spin": "singlet", "reacting_bonds": ["H–O 0.96 Å, order 0.98"], "dipole_D": 1.78, "symmetry_number": 1}, "Al(CH3O)Cl2": {"spin": "singlet", "reacting_bonds": ["Al–O 1.67 Å, order 1.25"], "charges_e": ["Al +0.60"], "dipole_D": 1.83, "symmetry_number": 1}, "HCl": {"spin": "singlet", "reacting_bonds": ["H–Cl 1.28 Å, order 0.99"], "dipole_D": 1.26, "symmetry_number": 1}}, "reaction_enthalpy_at_298_K_kJ_mol": {"ωB97M-V": 13.9, "PW6B95-D3(BJ)": 15.5, "PBE0-D3(BJ)": 19.0, "r²SCAN-D4": 14.5, "CCSD(T)": 13.0, "range": "6.0 kJ/mol, 40% of their mean size", "signs": "agree"}, "of_which_zero_point_kJ_mol": -9.8, "reaction_entropy_at_298_K_J_mol_K": -1.7, "ωB97M-V_reaction_free_energy_at_1_bar_kJ_mol": {"100 °C": 15.0, "200 °C": 15.7, "300 °C": 16.4, "400 °C": 17.1}, "paths": [{"whole_spin": "singlet", "tries": 64, "path": "The lowest found. A lower one may exist.", "stages": [{"no_barrier": "On the potential the free products can fall together into the reactants' complex with no barrier. ωB97X-D3(BJ) single points at 22 places on that approach, from +1 to -172 kJ/mol over those molecules in their lowest spins, show none over 4 kJ/mol, though one between two of them wouldn't show, and that functional and basis tend to bind more than ωB97M-V does."}], "lowest_complexes_found": [{"what": "the reactants' complex", "enthalpy_over_the_free_reactants_at_298_K_kJ_mol": {"ωB97M-V": -131.8, "PW6B95-D3(BJ)": -127.9, "PBE0-D3(BJ)": -128.7, "r²SCAN-D4": -131.7, "range": "3.9 kJ/mol, 3% of their mean size", "signs": "agree"}, "entropy_at_298_K_J_mol_K": -144.0, "parting": ["Al–Cl 2.10 Å, order 1.16", "H–O 0.97 Å, order 0.93"], "forming": ["Al–O 1.91 Å, order 0.57", "H–Cl 2.94 Å, order 0.00"], "charge_on_the_first_reactants_atoms_e": -0.33}]}], "rates": {"no_saddle": "The methods enter only by the reaction's free energy, so their agreement says nothing of the rate's error.", "°C": [100, 200, 300, 400], "log10_rate_constant_cm3_per_molecule_and_s": {"ωB97M-V": [-11.5, -11.1, -10.8, -10.6], "PW6B95-D3(BJ)": [-11.7, -11.2, -10.9, -10.7], "PBE0-D3(BJ)": [-12.2, -11.6, -11.3, -11.0], "r²SCAN-D4": [-11.6, -11.1, -10.9, -10.6], "CCSD(T)": [-11.4, -11.0, -10.7, -10.5], "range": [0.8, 0.6, 0.6, 0.5]}, "ωB97M-V_log10_chance_per_collision": [-2.1, -1.8, -1.5, -1.4], "ωB97M-V_limited_at_300_°C_by": "the products' parting, so this is only a ceiling, and the need to line up can make the real rate far lower"}, "doubts": ["Some of these results are doubtful; see the notes after them."], "notes_on_the_results": {"doubts": ["At 100 °C and 1 bar a complex's free energy in ωB97M-V is 78 kJ/mol under both the free reactants' and the products'. So once collisions have cooled it the pair can be held there, and the products may come far more slowly than this rate, which counts only free reactants."]}, "run_times": ["search over shapes, conformers and spins, with the learned potential OrbMol-v2, 4 runs (2 to 8 atoms): 10 to 25 s each on 4 vCPUs (AMD EPYC).", "ωB97X-D3(BJ) relaxations and vibrations, and single points in four functionals, in PySCF, 3 runs (2 to 6 atoms): 8 to 68 s each on 4 vCPUs (AMD EPYC).", "ωB97X-D3(BJ) relaxations and vibrations, and single points in four functionals, in PySCF (8 atoms): 196 s on 8 vCPUs (AMD EPYC).", "search for a reaction's path, with the learned potential OrbMol-v2 (10 atoms): 118 s on 16 vCPUs (Intel Xeon).", "ωB97X-D3(BJ) single points along a path, in PySCF (10 atoms): 163 s on 8 vCPUs (AMD EPYC).", "ωB97X-D3(BJ) relaxation of a complex, its vibrations, and single points in four functionals, in PySCF (10 atoms): 350 s on 8 vCPUs (AMD EPYC).", "CCSD(T) in a triple-zeta basis, and MP2 in that and a quadruple-zeta one, in PySCF, 3 runs (2 to 6 atoms): 4 to 81 s each on 4 vCPUs (AMD EPYC).", "CCSD(T) in a triple-zeta basis, and MP2 in that and a quadruple-zeta one, in PySCF (8 atoms): 258 s on 8 vCPUs (AMD EPYC)."]}